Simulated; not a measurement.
{"film": "amorphous In–Ga–Zn oxide (In:Ga:Zn = 1:4:1)", "defect": "a doubly ionised oxygen vacancy", "series": "Oxygen vacancies in whole cells of amorphous In–Ga–Zn oxides, from film to film", "method": "Plane-wave PAW DFT in our DFT code, at the one k-point (¼, ¼, ¼) and at the film's own fixed lattice. r²SCAN found the structures, with the middle of a smooth cutoff at 330 eV in the searches and then at 540 eV. HSE06, DD-PBE0 and HISS are single points at those structures, at 510 eV. DD-PBE0 has 1/ε∞ = 0.294 of exact exchange, by the film's calculated ε∞, and HISS is a double range-separated hybrid. An even number of electrons was relaxed without spin, and then tested for a lower magnetic state in r²SCAN, but not in the hybrids. \"HSE06, relaxed\" has each structure converged again in HSE06. The search alone was at the k-point (½, ½, ½). A site is named by the metals about its O in the perfect film. A vacancy's site is the O's place that is left over when all O are matched to those by the least movement. The vacancy was relaxed at every O, and again with each near O halfway into it. Further starts came from a learned potential, which relaxed nine hard shakes at every O, and annealed the 16 lowest sites for 16 ps at up to 900 K. The neutral vacancy was relaxed at every O and about the lowest ionised forms, with metals drawn together, but had no anneal of its own, which may raise the level. A neutral form counts only if it keeps its electrons, though one that gives them to the conduction band may lie lower. A minimum or a hop wasn't kept if its atoms that move over 0.5 Å (16 or more, for a neutral form) form a chain across the cell, and so join their own images. A glass can relax for good when it's disturbed. So at low or limiting minima the defect was undone and the film relaxed, and any gain of over 0.05 eV was added back there, and at each minimum that is nearer to that film than to the first. That test can miss a gain, so a low site may still owe some of its depth to one. It can also find a gain that a form hadn't taken, which puts that form too high. A vacancy's O was put back in its own place and in other holes, 24 of them for the lowest sites. Hops between those minima were then tried in rounds, the likeliest to carry the flow first, by nudged elastic bands, and each saddle was converged and relaxed down both sides. It gets the lesser of their gains, and lies no lower than either. A converged elastic band also joins its own ends, at its top, and a low one that failed to was run longer, with twice the images. A band can step over a narrow saddle or a gain, or pass through a minimum or a hop that spans the cell, and so may join its ends too low. A minimum's chain across the cell was counted from the first film. But once the search had ended, up to two refused minima of charge +2 were tested further, if they lay over 0.05 eV under the lowest and had no chain as counted from a film that had relaxed for good. Each was kept if it stayed that low after more tests for a gain, and also after allowing for its change against plain vacancies in a cell four times as large. A gain that those tests found was also added back at any kept minimum that is nearer to its film than to every earlier one. The long-range barrier is the top of the lowest way that was found from a site to its own periodic image, over the cell's lowest site, without the zero-point energy. The diffusivity D is that of one defect in equilibrium on the whole periodic network, as the mean of three axes. The search aims at the lowest way in any direction, so D is often that of one channel, which repeats from cell to cell. Rates are from harmonic transition-state theory with quantum modes and no thermal expansion, times Skodje and Truhlar's tunnelling factor for a parabolic barrier. A prefactor is one saddle's rate divided by exp(−barrier/kT), so it includes the zero-point energy, which the barrier leaves out. Every method's rate has r²SCAN's prefactor, in which any other mode within 15 cm⁻¹ of zero counts as 15. The modes are the whole cell's, at the search's settings. A site's share of the time includes its vibrations' free energy, and a rate from the lowest site counts only for that site's share. Only the sites and saddles that matter most were converged at 540 eV, and have their own hybrids and modes. The rest keep the search's energies, moved as those moved on average, though a hybrid can reorder them by a few tenths of an eV. A linear fit of ours, of the hybrids' energies to interatomic distances, then picked any further minima of charge +2 that a hybrid might put under the lowest, and up to three of those were converged too. One was passed over if it lay in another relaxed film, or if its own or a neighbour's undoing showed a gain in r²SCAN, or by that fit one of over half its depth in a hybrid. No value is the fit's. It also picked saddles to converge, where their assumed heights made a hybrid's way across seem too low or too high. A step's free energy is never taken as lower than that of either end. Where unconverged minima more than halved D in that way, the weightiest were converged too. A missed hop would make D too low, and a missed deeper site too high. A real film also has rarer and deeper sites than one cell, and other defects that trap, so fewer defects should move more slowly there. A formation energy has the Fermi level at the same method's conduction edge, with the atoms at rest, counts O from ½O₂ and H from ½H₂, and has Kumagai and Oba's correction for a charge's images, as the mean over the cell's converged structures at that charge. The level is the Fermi level at which the lowest forms that were found at the two charges tie, wherever they lie in the cell. It's counted from that edge, so one in the gap is negative. D is the vacancy's, as the net flow of O that it carries, and not a tracer's. D at the edge is for the Fermi level at the conduction edge, if the ionised vacancy freely becomes the cell's lowest neutral one, which is assumed not to move. That one's hops would raise it, and a lower neutral form would lower it. It leaves out the charge +1, and the change in vibrations between those two. In, Ga and Zn count as bonded to O within 2.65, 2.35 and 2.5 Å, and to H within 2.45, 2.2 and 2.25. A bond to O is broken or made if it passes that by 0.15 Å on both sides.", "film's_making": "The film is modelled by 8 cubic, periodic and stoichiometric cells of 174 atoms, with no surface and no hydrogen of their own. A learned potential cooled each from a melt, at 10 K/ps from 1,900 to 700 K, at no pressure. r²SCAN relaxed the cells to zero pressure, though a cube keeps a shear stress of about 1 GPa, and aged them: it put a vacancy (neutral, and +2) or a proton at each O, or a hydride beside each metal atom, relaxed, undid that and relaxed again, and kept any form that was over 0.04 eV lower with no O–O or metal–metal bond. A wider search can still find lower ones. A sputtered or ALD film isn't made so, and its structure may differ.", "known_errors": "An ionised vacancy's change fills much of so small a cell, so one cell's figures are rough. In six cells of different compositions, r²SCAN's search went on with more starts at every O, about 65% more hops and a longer anneal at 1,000 K. That found a lower way across in three, by 0.10 to 0.32 eV, and moved the barrier by 0.13 eV (root mean square; 9%) and D at 300 °C by 0.9 of a decade. In 12 cells the lowest site and the two weightiest saddles were converged again in a cell eight times as large, in r²SCAN at the lower cutoff and with no new search. The heights of 19 saddles moved by 0.27 eV (root mean square; 19% of the mean barrier), and by up to 0.8, while 5 didn't converge. None of those cells was of lowered density. A minimum that is nearer to several relaxed films than to the first takes the greatest of their gains, which may be too much. At the search's own sites every method takes r²SCAN's gain, which the lowest has in about a third of the cells. Some of a site's depth in a hybrid may be a gain of the film's that r²SCAN lacks. The remaining tests were of single hops in such films. At the full cutoff and with opposite finite differences, 12 hops' r²SCAN prefactors moved by 0.08 of a decade (root mean square; 20%), but the harmonic approximation itself wasn't tested. At the same structures, 31 r²SCAN barriers differed in VASP by 0.05 eV (root mean square; 6%). Against the RPA at the same structures, 36 barriers of defects with H were on average 12% lower in r²SCAN, and 7 to 8% in HSE06 and DD-PBE0, while HISS's scattered by 12%. For 24 of bare vacancies, the root mean square difference was 5% in HSE06 and DD-PBE0, 10% in r²SCAN and 14% in HISS.", "lab_check": "We found no measured barrier or rate that is known to be this defect's, so these values are unchecked. Models of films' anneals and transistors' drift that were built on like calculations have missed their tests against measurements.", "cell": {"name": "cell 6", "atoms": "In12 Ga48 Zn12 O102", "side_Å": 13.08, "film's_density_g/cm³": 5.53, "defects_per_cm³": "4e+20"}, "search": "775 relaxations and 630 tried hops gave 619 minima and 336 saddles that were kept. Of those, 8 sites and 13 tops were converged at 540 eV and kept, which in r²SCAN at 300 °C have 100% of the defect's time and 86% of the resistance. The main ones are given.", "lowest_sites": [{"site": "O 142 (InGa2)", "film's_change": {"furthest_move": "O by 2.02 Å", "move_over_0.5_Å": "12 O, 5 Ga and 2 Zn", "bonds_broken": "2 In–O, 1 Ga–O and 5 Zn–O", "bonds_made": "2 In–O, 7 Ga–O and 2 Zn–O"}, "over_the_lowest_eV": {"r²SCAN": 0.0, "HSE06": 0.0, "DD-PBE0": 0.0, "HISS": 0.28, "HSE06, relaxed": 0.0}, "share_of_the_defect's_time_in_r²SCAN": {"100 °C": "22%", "400 °C": "3%"}, "notes": ["The site and the change that are given are counted from the first film, by which this form spans the cell. It lies nearer to a film that has itself relaxed, in which it's the vacancy of an O on InGa2, 0.2 Å from that site, and moves 8 atoms by over 0.5 Å. It was kept after the search had ended, so no hop from it or neutral form about it was tried, and the barrier and D take the search's way across, which wasn't sought in its own film.", "In r²SCAN at the search's settings it lies 0.14 eV (8% of the long-range barrier) under the lowest site that the search kept. Relaxed again in a cell four times as large, where its form may change, it rises by 0.03 eV (2%) against plain vacancies, which isn't included.", "Its own film has gained 0.16 eV in the search's r²SCAN, and at the higher cutoffs 0.16 eV in r²SCAN, 0.03 eV in HSE06, −0.01 eV in DD-PBE0 and −0.12 eV in HISS. Each method had its own gain added back, with HSE06's for relaxed HSE06. A further 0.04 eV was added in every method, for a lower film that its own or another minimum's test found. Where that comes to under zero, nothing was added. For D that gain is a free energy, with both films' vibrations, and is never under zero. The search's own sites lack those corrections, so their shares of the time don't quite compare, and for D at the edge the neutral form has the vibrations of the lowest of them."]}, {"site": "O 164 (InGa2)", "film's_change": {"furthest_move": "O by 1.41 Å", "move_over_0.5_Å": "9 O, 2 Zn, 7 Ga and 2 In", "bonds_broken": "1 In–O, 8 Ga–O and 3 Zn–O", "bonds_made": "2 In–O, 10 Ga–O and 3 Zn–O"}, "over_the_lowest_eV": {"r²SCAN": 0.13, "HSE06": 0.2, "DD-PBE0": 0.19, "HISS": 0.39, "HSE06, relaxed": 0.2}, "share_of_the_defect's_time_in_r²SCAN": {"100 °C": "5%", "400 °C": "4%"}}, {"site": "O 142 (InGa2)", "film's_change": {"furthest_move": "O by 2.01 Å", "move_over_0.5_Å": "8 O, 5 Ga and 1 Zn", "bonds_broken": "1 In–O, 1 Ga–O and 4 Zn–O", "bonds_made": "2 In–O, 6 Ga–O and 1 Zn–O"}, "over_the_lowest_eV": {"r²SCAN": 0.21, "HSE06": 0.37, "DD-PBE0": 0.42, "HISS": 0.74, "HSE06, relaxed": 0.37}, "share_of_the_defect's_time_in_r²SCAN": {"100 °C": "63%", "400 °C": "80%"}, "notes": ["Here or in a minimum beside it the film itself has relaxed for good, for which 0.20 eV, from the search, was added to every method's energy."]}, {"site": "O 170 (Ga2Zn)", "film's_change": {"furthest_move": "Ga by 1.44 Å", "move_over_0.5_Å": "5 Ga, 10 O and 1 Zn", "bonds_broken": "6 Ga–O", "bonds_made": "4 Ga–O"}, "over_the_lowest_eV": {"r²SCAN": 0.27, "HSE06": 0.12, "DD-PBE0": 0.07, "HISS": 0.0, "HSE06, relaxed": 0.12}, "share_of_the_defect's_time_in_r²SCAN": {"100 °C": "0%", "400 °C": "1%"}}], "lowest_way_across_in_r²SCAN": {"steps": 14, "sites": "O 159 (InGaZn), O 138 (Ga2Zn), O 94 (InGaZn), O 85 (InGaZn), O 173 (In3), O 159 (InGaZn)"}, "limiting_steps": [{"step": "the film rearranges about the defect", "top": "a saddle", "sites": ["InGaZn"], "O_moves_Å": 1.13, "film's_change": {"furthest_move": "O by 1.54 Å", "move_over_0.5_Å": "4 O, 1 Ga and 1 Zn", "bonds_broken": "1 In–O, 2 Ga–O and 1 Zn–O", "bonds_made": "1 In–O, 2 Ga–O and 2 Zn–O"}, "moving_O's_metals": "Ga at 1.77 Å (4 O), In at 2.00 Å (5 O)", "atoms_within_3.5_Å_of_the_moving_O_xyz": "O 0.00 0.00 0.00; Ga 1.35 0.88 0.73; In -0.99 -0.12 -1.73; Ga -2.28 1.53 0.57; O -0.94 2.66 0.29; O 1.27 0.38 2.53; O -2.86 0.15 -0.61; O -1.39 -2.24 -1.66; O 3.11 0.38 0.13; O -1.82 -2.28 1.18; Ga -0.87 -3.18 -0.20; O 1.84 2.71 0.68; O 0.30 -1.04 -3.28", "imaginary_wavenumber_cm⁻¹": 71, "over_the_lowest_site_eV": {"r²SCAN": 1.72, "HSE06": 1.88, "DD-PBE0": 1.95, "HISS": 2.28, "HSE06, relaxed": 1.88}, "prefactor_from_r²SCAN's_lowest_site_THz": {"100 °C": 1500.0, "200 °C": 1300.0, "300 °C": 1200.0, "400 °C": 1100.0}, "share_of_the_network's_resistance_in_r²SCAN": {"100 °C": "26%", "400 °C": "15%"}, "sets_the_barrier_in": ["r²SCAN"]}, {"step": "the film rearranges about the defect", "top": "a saddle", "sites": ["InGaZn"], "O_moves_Å": 0.87, "film's_change": {"furthest_move": "O by 1.28 Å", "move_over_0.5_Å": "3 O, 4 Ga and 1 Zn", "bonds_broken": "4 Ga–O and 1 Zn–O", "bonds_made": "6 Ga–O and 2 Zn–O"}, "moving_O's_metals": "Ga at 1.78 Å (4 O), In at 2.08 Å (4 O)", "atoms_within_3.5_Å_of_the_moving_O_xyz": "O 0.00 0.00 0.00; Ga -1.39 -1.06 0.33; In -0.67 1.41 -1.37; O 2.76 0.10 0.44; O -2.80 0.15 -0.19; Ga 2.02 1.62 1.13; O 0.99 -2.69 -0.27; Ga 2.27 -1.73 0.49; O -1.48 2.65 0.05; O 1.29 2.86 -0.03; O -1.94 -2.45 -0.84; O 0.98 1.83 -2.50; Ga -2.73 1.64 0.94; In -0.06 -2.72 -1.97; O -2.14 -2.10 1.65; O 1.10 1.75 2.79", "imaginary_wavenumber_cm⁻¹": 51, "over_the_lowest_site_eV": {"r²SCAN": 1.76, "HSE06": 1.9, "DD-PBE0": 1.97, "HISS": 2.29, "HSE06, relaxed": 1.9}, "prefactor_from_r²SCAN's_lowest_site_THz": {"100 °C": 3300.0, "200 °C": 2800.0, "300 °C": 2600.0, "400 °C": 2500.0}, "share_of_the_network's_resistance_in_r²SCAN": {"100 °C": "20%", "400 °C": "23%"}}, {"step": "the film rearranges about the defect", "top": "a saddle", "sites": ["InGaZn"], "O_moves_Å": 1.05, "film's_change": {"furthest_move": "O by 1.51 Å", "move_over_0.5_Å": "3 O and 1 Ga", "bonds_broken": "1 In–O, 2 Ga–O and 1 Zn–O", "bonds_made": "1 In–O and 1 Ga–O"}, "moving_O's_metals": "Ga at 1.77 Å (4 O), In at 2.01 Å (5 O)", "atoms_within_3.5_Å_of_the_moving_O_xyz": "O 0.00 0.00 0.00; Ga 1.41 0.73 0.79; In -0.97 -0.20 -1.74; Ga -2.24 1.46 0.55; O -0.96 2.68 0.38; O -2.82 0.10 -0.64; O 1.40 0.18 2.55; O -1.40 -2.31 -1.67; O -1.80 -2.34 1.19; O 1.82 2.58 0.68; O 3.22 0.25 0.20; Ga -0.88 -3.25 -0.21; O 0.29 -1.13 -3.29", "imaginary_wavenumber_cm⁻¹": 78, "over_the_lowest_site_eV": {"r²SCAN": 1.72, "HSE06": 1.91, "DD-PBE0": 1.99, "HISS": 2.38, "HSE06, relaxed": 1.92}, "prefactor_from_r²SCAN's_lowest_site_THz": {"100 °C": 1300.0, "200 °C": 1000.0, "300 °C": 880.0, "400 °C": 810.0}, "share_of_the_network's_resistance_in_r²SCAN": {"100 °C": "22%", "400 °C": "12%"}}, {"step": "the film rearranges about the defect", "top": "a saddle", "sites": ["Ga2Zn"], "O_moves_Å": 1.31, "film's_change": {"furthest_move": "O by 1.31 Å", "move_over_0.5_Å": "1 O and 1 Ga", "bonds_broken": "2 Ga–O", "bonds_made": "1 Ga–O"}, "moving_O's_metals": "Ga at 1.85 Å (4 O), In at 2.01 Å (5 O)", "atoms_within_3.5_Å_of_the_moving_O_xyz": "O 0.00 0.00 0.00; Ga -0.86 -0.33 1.60; In 1.35 1.34 -0.64; O 0.52 -1.53 2.11; O -2.52 -0.76 0.85; Ga 1.34 -2.36 0.62; O -0.51 1.30 2.62; O 1.63 -2.42 -1.20; O 2.49 0.36 -2.13; O 3.10 1.00 0.55; O 0.98 3.10 0.60; Ga 1.77 -1.26 -2.57; Ga -0.33 2.90 1.84; O -1.44 -2.91 -1.30", "imaginary_wavenumber_cm⁻¹": 86, "over_the_lowest_site_eV": {"r²SCAN": 1.69, "HSE06": 1.81, "DD-PBE0": 1.85, "HISS": 2.14, "HSE06, relaxed": 1.79}, "prefactor_from_r²SCAN's_lowest_site_THz": {"100 °C": 8900.0, "200 °C": 8900.0, "300 °C": 9000.0, "400 °C": 9000.0}, "share_of_the_network's_resistance_in_r²SCAN": {"100 °C": "6%", "400 °C": "6%"}, "sets_the_barrier_in": ["HSE06", "DD-PBE0", "HSE06, relaxed"]}, {"step": "the film rearranges about the defect", "top": "a saddle", "sites": ["In2Ga"], "O_moves_Å": 1.07, "film's_change": {"furthest_move": "O by 1.07 Å", "move_over_0.5_Å": "2 O and 1 In", "bonds_broken": "1 In–O"}, "moving_O's_metals": "Ga at 1.90 Å (6 O), In at 2.04 Å (5 O)", "atoms_within_3.5_Å_of_the_moving_O_xyz": "O 0.00 0.00 0.00; Ga 0.15 -1.43 1.24; In -2.00 0.39 0.06; O 0.63 -0.04 2.51; O -1.93 -1.21 1.52; In 1.81 1.34 1.68; O 2.65 -0.28 -1.23; O 2.07 -2.04 1.18; O -2.23 2.07 -1.13; O -0.01 -3.30 0.40; O 2.30 2.57 0.06; O -3.11 -1.07 -1.17", "imaginary_wavenumber_cm⁻¹": 60, "over_the_lowest_site_eV": {"r²SCAN": 2.1, "HSE06": 2.04, "DD-PBE0": 1.98, "HISS": 2.04, "HSE06, relaxed": 2.05}, "prefactor_from_r²SCAN's_lowest_site_THz": {"100 °C": 5.4, "200 °C": 7.8, "300 °C": 9.5, "400 °C": 11.0}, "share_of_the_network's_resistance_in_r²SCAN": {"100 °C": "0%", "400 °C": "0%"}, "sets_the_barrier_in": ["HISS"]}], "long-range_barrier_eV": {"r²SCAN": 1.72, "HSE06": 1.81, "DD-PBE0": 1.85, "HISS": 2.04, "HSE06, relaxed": 1.79}, "its_range_across_methods": {"eV": 0.32, "percent_of_their_mean": 17}, "that_barrier_plus_the_lowest_site's_formation_energy_eV": {"r²SCAN": 4.44, "HSE06": 4.91, "DD-PBE0": 6.0, "HISS": 6.11, "HSE06, relaxed": 4.95}, "plainly_relaxed_vacancies_over_the_lowest_site_in_r²SCAN_eV": {"least": 0.52, "median": 1.88}, "level_(+2/0)_between_the_lowest_forms,_from_the_conduction_edge_eV": {"r²SCAN": 0.09, "HSE06": -0.21, "DD-PBE0": -0.7, "HISS": -0.54, "HSE06, relaxed": -0.24}, "diffusivity": {"100 °C": {"log10_of_D_in_cm²/s": {"r²SCAN": -22.4, "HSE06": -24.1, "DD-PBE0": -24.8, "HISS": -28.7, "HSE06, relaxed": -24.1}, "range_in_decades": 6.4, "log10_of_D_at_the_edge": {"r²SCAN": -22.4, "HSE06": -30.9, "DD-PBE0": -44.6, "HISS": -43.4, "HSE06, relaxed": -31.8}}, "200 °C": {"log10_of_D_in_cm²/s": {"r²SCAN": -18.0, "HSE06": -19.2, "DD-PBE0": -19.9, "HISS": -23.1, "HSE06, relaxed": -19.2}, "range_in_decades": 5.1, "log10_of_D_at_the_edge": {"r²SCAN": -18.0, "HSE06": -24.6, "DD-PBE0": -35.5, "HISS": -34.6, "HSE06, relaxed": -25.3}}, "300 °C": {"log10_of_D_in_cm²/s": {"HSE06": -16.0, "DD-PBE0": -16.7, "HISS": -19.4, "HSE06, relaxed": -16.0}, "range_in_decades": 4.3}, "400 °C": {"log10_of_D_in_cm²/s": {"r²SCAN": -13.1, "HSE06": -13.8, "DD-PBE0": -14.4, "HISS": -16.8, "HSE06, relaxed": -13.9}, "range_in_decades": 3.7, "log10_of_D_at_the_edge": {"r²SCAN": -13.1, "HSE06": -17.6, "DD-PBE0": -25.3, "HISS": -24.9, "HSE06, relaxed": -18.1}}}, "Arrhenius_fit_of_D": {"activation_energy_eV": {"r²SCAN": 1.54, "HSE06": 1.71, "DD-PBE0": 1.72, "HISS": 1.98, "HSE06, relaxed": 1.71}, "log10_of_D0_in_cm²/s": {"r²SCAN": -1.6, "HSE06": -1.0, "DD-PBE0": -1.5, "HISS": -2.0, "HSE06, relaxed": -1.0}}, "notes": ["The defect was undone at 72 minima of charge +2, and gains of up to 0.20 eV were added back at 100 of all 619. Without that, r²SCAN's barrier in the search would be 1.85 eV and not 1.71.", "In the search's r²SCAN a refused minimum lay 0.12 eV (7% of the long-range barrier) under the lowest site, in a film that had relaxed for good, with the gain that was then known added back. It wasn't kept, as after further tests for a gain it lay 0.12 eV under, and then rose by 0.08 in a cell four times as large."], "run_times": ["rough r²SCAN relaxations of a search, in our DFT code, 240 runs (174 atoms): 49 to 2,645 s each on 4 vCPUs (AMD EPYC, Intel Xeon).", "rough r²SCAN searches for saddles, from guesses or nudged elastic bands, with their descents, in our DFT code, 435 runs (173 atoms): 108 to 4,180 s each on 4 vCPUs (AMD EPYC, Intel Xeon).", "rough r²SCAN searches for saddles, from guesses or nudged elastic bands, with their descents, in our DFT code, 44 runs (173 atoms): 34 to 123 s each on one H200.", "rough r²SCAN relaxations of a search, in our DFT code, 58 runs (174 atoms): 8 to 45 s each on one H200.", "rough r²SCAN searches for saddles, from guesses or nudged elastic bands, with their descents, in our DFT code (173 atoms): 54 s on one H100.", "rough r²SCAN relaxations of a search, in our DFT code, 31 runs (174 atoms): 49 to 1,643 s each on 8 vCPUs (AMD EPYC, Intel Xeon).", "rough r²SCAN relaxations in a cell four times as large, in our DFT code, 8 runs (695 to 696 atoms): 139 to 1,094 s each on 16 vCPUs (AMD EPYC, Intel Xeon).", "r²SCAN relaxation and single point, in our DFT code, 9 runs (173 to 174 atoms): 204 to 999 s each on 8 vCPUs (AMD EPYC, Intel Xeon).", "single points in HSE06, DD-PBE0, HISS, with the search for lower states, in our DFT code, 22 runs (173 to 174 atoms): 40 to 68 s each on one H100.", "HSE06 relaxation and single point, in our DFT code, 8 runs (173 atoms): 22 to 28 s each on one H100.", "the whole cell's rough r²SCAN force constants, by finite differences, in our DFT code, 23 runs (173 to 174 atoms): 133 to 227 s each on one H100.", "r²SCAN saddle search and single point, in our DFT code, 13 runs (173 atoms): 204 to 1,171 s each on 8 vCPUs (AMD EPYC, Intel Xeon).", "HSE06 saddle search and single point, in our DFT code, 13 runs (173 atoms): 29 to 45 s each on one H100.", "the molecule O₂ in each method, in our DFT code (2 atoms): 68 s on one H200."]}